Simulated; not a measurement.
{"formula": "ScSeAt", "space_group": "Pmmn", "property": "band gap", "method": {"name": "HSE06, without phonons or spin–orbit coupling, but for the values that name the coupling", "program": "dft", "known_error": "We have no test against measurement on compounds of Po or At, and in our tests on 56 of Tl, Pb or Bi, HSE06 without spin–orbit coupling missed the measured gap by 0.5 eV on average, and was usually too wide."}, "notes": ["The change that spin–orbit coupling makes to the gap is from HSE06 made self-consistent with it.", "In our tests on 16 gaps under 4 eV, HSE06 with the coupling was 0.2 eV narrower than measured on average, and it can be 1 eV narrower in an ionic crystal.", "Coordinates of k are in the reciprocal axes of the conventional cell.", "The remaining notes are on the crystal's structure and ground state.", "Nearly all the compounds of At from which the hull is built are copies of like elements' compounds, so a missing competing phase is likelier than usual.", "Spin–orbit coupling, left out unless a result names it, is strong in At. In our r²SCAN tests it raised four astatides' formation energies by 0.2 eV per At atom, lowered KAtF₄'s by as much, and narrowed the astatides' gaps by up to 0.9 eV."], "structure": {"origin_choice": 2, "cell": {"a": 4.016, "b": 5.34, "c": 9.018}, "sites": [["Sc", "2a", 0.25, 0.25, 0.1123], ["Se", "2b", 0.25, 0.75, 0.0881], ["At", "2b", 0.25, 0.75, 0.6441]], "relaxed_in": "r²SCAN+rVV10", "starting_structure": "a guess, made by putting other elements into another crystal's structure, with its cell estimated from like compounds, by learned potentials and a fit to DFT's volumes"}, "values": {"band_gap_eV": 1.97, "gap_type": "indirect", "valence_top_at": "Γ", "conduction_bottom_at": "zone-boundary point k = (0.5, 0, 0)", "least_direct_gap_eV": 2.08, "least_direct_gap_at": "Γ", "band_gap_with_spin_orbit_eV": 1.39, "least_direct_gap_with_spin_orbit_eV": 1.5}, "ground_state": {"method": "r²SCAN+rVV10", "program": "dft", "energy_above_hull_meV_per_atom": 0, "band_gap_eV": 1.44, "band_gap_with_spin_orbit_eV": 0.91, "magnetic_order": "none"}, "run_times": {"this_property": ["HSE06 single point with band energies, 2 runs (6 atoms): 15 s (16 k-points, bands at 1 k-point) and 36 s (105 k-points, bands at 7 k-points) on 16 vCPUs (Intel Xeon).", "HSE06+SOC single point with band energies (6 atoms, 16 k-points, bands at 1 k-point): 2.0 min on 16 vCPUs (Intel Xeon).", "Together these used 45 vCPU-minutes."]}}